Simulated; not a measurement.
{"formula": "BaCu4Se3", "space_group": "Cmcm", "property": "infrared spectrum", "method": {"name": "r²SCAN, from the harmonic vibrations at Γ and the Born charges", "program": "dft", "known_error": "In our tests of r²SCAN on 200 measured infrared and Raman lines of 41 crystals, half of the frequencies were within 1.6% and nine in ten within 7%, soft ones worst, but no intensity was compared with a measurement."}, "notes": ["By symmetry, the optical modes are 8Ag + 5B1g + 3B2g + 8B3g, seen in Raman spectra alone; 7B1u + 7B2u + 4B3u, seen in infrared spectra alone; and 3Au, seen in neither.", "Only a few kinds of bond are examined in naming a mode's motion, so it may also stretch others.", "The lines are at their harmonic, transverse frequencies. Stability away from Γ wasn't calculated. Intensities are areas, averaged over directions and for a mole of the formula as it's written. A relative one has the largest as 100, and is null where symmetry forbids the line. Brackets give the direction of the field that is absorbed. Only the main shares of the kinetic energy are given.", "The remaining notes are on the crystal's structure and ground state.", "r²SCAN puts Cu's and Ag's filled d levels too high, so such a compound's gap is typically 0.6 to 1.1 eV too narrow, and can close."], "caution": "Some of these results are doubtful; see the notes after them.", "structure": {"cell": {"a": 4.099, "b": 15.113, "c": 10.338}, "sites": [["Ba", "4c", 0, 0.2416, 0.25], ["Cu", "8f", 0, 0.0008, 0.1237], ["Cu", "8f", 0, 0.4162, 0.5114], ["Se", "4c", 0, 0.5586, 0.25], ["Se", "8f", 0, 0.1515, 0.5525]], "relaxed_in": "r²SCAN", "starting_structure": "a guess, made by putting other elements into another crystal's structure, and relaxing or resizing it with learned potentials"}, "values": {"infrared_active_lines": 18, "strongest_line_cm-1": null}, "ground_state": {"method": "r²SCAN", "program": "dft", "energy_above_hull_meV_per_atom": 9, "magnetic_order": "none"}, "notes_on_the_results": {"notes": ["In r²SCAN the gap is only 0.09 eV, under our limit of 0.1 eV, below which the response to a field may not be converged. So the spectrum's numbers are only as calculated, and none but the number of lines counts as a value.", "The Born charges, as means over directions and each element's atoms, are 3.17 for Ba, 0.98 for Cu and −2.37 for Se. A line's dipole needn't follow from the mean Born charges, since their principal values run from 2.42 to 3.70 for Ba, from 0.32 to 1.41 for Cu and from −3.21 to −1.54 for Se.", "The highest longitudinal wave lies at 231 cm⁻¹."]}, "run_times": {"this_property": ["r²SCAN DFPT Γ-point phonons, permittivity and Born charges with their ground state (16 atoms, 120 k-points, further k-points of its own for the field's response): 5.3 min on 16 vCPUs (Intel Xeon).", "r²SCAN DFPT Γ-point phonons with their ground state (16 atoms, 450 k-points): 4.6 min on 16 vCPUs (AMD EPYC).", "Together these used 2.6 vCPU-hours."]}}